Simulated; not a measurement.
{"material": "Fddd TiSi₂(111) on Ia-3 La₂O₃(110)", "family": "metals on semiconductors and insulators", "design": {"substrate": "La2O3 Ia-3", "film": "TiSi2", "fit": 1}, "method": "One abrupt interface between two stoichiometric slabs in vacuum, at 0 K, with the film strained to the substrate. Indices are on the axes of each space group's standard setting. Each crystal was relaxed beforehand in r²SCAN+rVV10 in VASP. The learned potential PET-MAD ranked its faces and endings, and with D3 chose the arrangement, and but for magnetic metals and some other magnets set the film's thinning and inner displacements and each slab's far face, which DFT holds as they are. r²SCAN+rVV10 in our DFT code (PAW, 480 eV, dipole correction) relaxed up to 6 Å on each side of the interface, and the same atoms of each slab alone, for up to three pairs of endings. The values are those of the pair with the highest work of separation less the cost of its two cuts, which is the potential's less what the bare slabs gain in DFT. Band edges are those of the unstrained bulk crystals in HSE06, plus any spin–orbit shift from r²SCAN in VASP, lined up by the atoms' potentials in each slab's middle, and followed to the interface along any field there.", "check_against_measurements": {"summary": "The barriers were compared with published measurements on 249 pairs, whatever face was measured and with a pair's two barriers related by its measured gap, and were 0.45 eV off for electrons and 0.53 for holes (root mean square), with the largest misses on wide gaps. Their differences between two substrates under one metal beat predicting none, though for electrons only narrowly without the gaps of over 5 eV, but those between two metals on one substrate didn't: they were 0.44 eV off against 0.38, though 70% of those measured at 0.2 eV or more had the right sign. The works were compared with those of 62 pairs, mostly from liquid drops on ceramics or glass and then raised by 28% (the median by which the solid metals' calculated surface energies exceed their liquids' measured surface tensions), and were 0.76 J/m² too high on average, most of all on nitrides, SiC and diamond, and their differences were worse than predicting none (1.04 against 0.54 J/m²). The dipole is unchecked. Where two metals' barriers were calculated to differ by 0.65 eV or more, the measured difference was typically a third of that, so a ranking of metals is the calculation's, and may not hold in real contacts. The 25 electron barriers that were calculated at 0.6 eV or less, with 1.5 eV or more for holes, were 0.5 eV too low on average. About a fifth of the library was added after this comparison: most of its magnets, ordered alloys and semimetals, every crystal of over 24 atoms, and those with Pr, Nd or a noble gas. Eleven electron barriers with those metals, seven of them Cr's, were then 0.77 eV off, or 0.43 without Cr on BN, which was 2.2 eV too low. Three more were stopped unfinished.", "properties": {"electron barrier": {"bar": "missed, with an error in a change of substrate of 0.63 eV, against a bar of 0.40 and 1.31 for predicting no change", "least_change_taken_as_resolved": "0.65 eV"}, "hole barrier": {"bar": "missed, with an error in a change of substrate of 0.80 eV, against a bar of 0.40 and 1.71 for predicting no change", "least_change_taken_as_resolved": "0.8 eV"}}, "failed": {"a barrier's change between two metals on one substrate": "an error of 0.44 eV, against a bar of 0.40 and 0.38 for predicting no change", "work of separation": "an error in a change of 1.04 J/m², against a bar of 0.45 and 0.54 for predicting no change"}}, "known_limit": "Against measurements of liquid metals on crystals with a gap, this method's works of separation did worse than predicting no change. They are those of ideal, clean faces, and can be many times the measured ones, above all on diamond, SiC and nitrides.", "warnings": ["Only those faces of La₂O₃ that have small cells were tried, so it may have one of lower energy.", "Nothing tests how far the two crystals would react in time, or whether this interface could be grown. Other faces, endings or oxygen contents can give very different values."], "caution": "Some of these results are doubtful; see the notes after them.", "substrate": {"formula": "La2O3", "space_group": "Ia-3", "lattice_lengths_A": [11.335, 11.335, 11.335], "face": "(110)", "cells_in_the_ending": 1, "outer_planes_before_relaxing": "La₃O₄, LaO₂ at 0.4 Å, LaO₃ at 2.0 Å, La₃O₃ at 2.4 Å", "on_the_relaxed_bare_face": "each element's outermost atom lies at a depth of 0.0 Å for La and 0.0 Å for O", "hse06_gap_eV": 4.91, "r2scan_rvv10_gap_without_spin_orbit_coupling_eV": 3.78, "spin_orbit_coupling_included": true, "bare_ionisation_energy_eV": 5.04, "bare_electron_affinity_eV": 0.13}, "film": {"formula": "TiSi2", "space_group": "Fddd", "lattice_lengths_A": [4.777, 8.226, 8.508], "face": "(111)", "cells_in_the_ending": 1, "outer_planes_before_relaxing": "Si, Si at 0.9 Å, Ti at 1.3 Å, Ti at 2.2 Å (the cut goes through a plane of Si₂, and leaves it partly filled, with Si)", "on_the_relaxed_bare_face": "each element's outermost atom lies at a depth of 0.0 Å for Si and 1.0 Å for Ti", "note": "The lattice lengths are the unstrained crystal's, and the bare levels the strained film's.", "bare_work_function_eV": 4.62}, "fit": "4 cells of TiSi₂(111) on 1 of La₂O₃(110), with [10-1] along [1-1-1], in 90.8 Å² and 196 atoms; the film is strained by +4.5% and −3.3% in the plane and −0.1% along its normal", "values": {"electron_barrier_eV": 1.97, "hole_barrier_eV": 2.94, "work_of_separation_J_per_m2": 1.05, "shortest_distance_across_A": 1.68, "interface_dipole_eV": 2.52}, "standard_errors": {"work_of_separation_J_per_m2": 0.01, "electron_barrier_eV": 0.3, "hole_barrier_eV": 0.3, "interface_dipole_eV": 0.23, "shortest_distance_across_A": 0.01}, "definitions": {"electron_barrier_eV": "The substrate's conduction edge less the Fermi level.", "hole_barrier_eV": "The Fermi level less the substrate's valence edge.", "work_of_separation_J_per_m2": "The energy to part the interface into two relaxed slabs, with the film still strained.", "shortest_distance_across_A": "The shortest distance between an atom of the substrate and one of the film.", "interface_dipole_eV": "How far joining raises the film's levels against the substrate's, from where a common vacuum level puts them.", "standard_errors": "Rough allowances for tied endings, a field in a slab, charge in r²SCAN's bands or a semimetal's gap on the k-mesh. They aren't statistical, and leave out the method's own error."}, "search": ["the learned potential PET-MAD, with D3's dispersion, relaxed 64 placings of 2 pairs of endings, and has a work of separation of 1.21 J/m² for this one", "La₂O₃ ends, before relaxing and in one cell of its face, in La₃O₄, LaO₂ at 0.4 Å, LaO₃ at 2.0 Å, La₃O₃ at 2.4 Å", "TiSi₂ ends, before relaxing and in one cell of its face, in Si, Si at 0.9 Å, Ti at 1.3 Å, Ti at 2.2 Å (the cut goes through a plane of Si₂, and leaves it partly filled, with Si)"], "other_endings": ["in the same DFT with La₂O₃ ending in LaO₃, La₃O₃ at 0.4 Å, La₃O₄ at 2.2 Å, LaO₂ at 2.5 Å, which ranks 0.03 J/m² behind: electron barrier 1.38 eV, hole barrier 3.53 eV, dipole +2.99 eV and work of separation 1.02 J/m², with a bare ionisation energy of 5.17 eV for La₂O₃ and Si–O nearest across (its joined cell's furthest atom, of Si, moved 1.44 Å; less sure, for a rearranged joined cell and a rearranged bare slab)", "another pair of endings ties with the first, in this ranking or in the potential's alone, so its values could have come first"], "bonding": "shortest distance across 1.68 Å (Si–O, the film's atom first); contacts within 1.17 times their covalent radii and 0.7 Å of both atoms' shortest: Si–O 2.2 per nm² at 1.68–1.69 Å, Si–La 4.4 per nm² at 3.00–3.59 Å, Ti–La 2.2 per nm² at 3.61–3.67 Å", "structure": {"cell_A": [[9.816, 0.0, 0.0], [-3.272, 9.255, 0.0], [0.0, 0.0, 48.0]], "symbols": "O La O O La La O O La O La O O O La La O O O La O La O O La La O O La O La O O O La La O O O La O La O O La La O O La O La O O O La La O O O La O La O O La La O O La O La O O O La La O O O La O La O O La La O O La O La O O O La La O O O La Si Si Ti Ti Si Si Si Si Ti Ti Si Si Si Si Ti Ti Si Si Si Si Ti Ti Si Si Si Si Ti Ti Si Si Si Si Ti Ti Si Si Si Si Ti Ti Si Si Si Si Ti Ti Si Si Si Si Ti Ti Si Si Si Si Ti Ti Si Si Si Si Ti Ti Si Si Si Si Ti Ti Si Si Si Si Ti Ti Si Si Si Si Ti Ti Si Si Si Si Ti Ti Si Si Si Si Ti Ti Si Si", "substrate_atoms": 100, "positions_from_the_learned_potential_A": [[0.89, 4.56, 6.82], [4.71, 0.27, 6.87], [4.1, 2.51, 6.89], [7.11, 6.4, 7.02], [1.66, 2.4, 7.11], [4.95, 6.99, 7.08], [2.65, 7.5, 7.1], [-0.66, 2.12, 7.36], [-1.37, 4.48, 7.27], [2.57, 0.05, 7.43], [1.82, 5.77, 8.6], [5.63, 8.33, 8.76], [5.63, 0.94, 8.85], [4.32, 5.66, 8.8], [4.75, 3.27, 8.98], [-1.8, 7.83, 8.89], [7.13, 3.61, 9.08], [2.26, 3.37, 9.13], [-0.55, 5.78, 9.08], [8.03, 1.32, 9.19], [-0.79, 9.17, 10.68], [4.72, 7.08, 10.77], [2.24, 6.9, 10.74], [-0.53, 2.46, 10.9], [-1.62, 4.64, 10.98], [4.9, 0.01, 10.98], [7.09, 6.81, 11.03], [4.31, 2.36, 11.19], [1.83, 2.19, 11.19], [7.34, 0.05, 11.27], [-1.45, 7.97, 12.73], [7.1, 3.46, 12.8], [4.31, 5.95, 12.82], [-0.55, 5.64, 12.89], [1.82, 6.05, 12.96], [8.37, 1.42, 12.96], [2.23, 3.67, 13.03], [0.9, 8.36, 13.1], [0.9, 0.9, 13.12], [4.72, 3.6, 13.19], [4.17, 9.25, 14.66], [7.99, 4.76, 14.73], [-2.49, 7.17, 14.75], [4.06, 2.02, 14.87], [4.91, 6.94, 14.96], [1.64, 2.31, 14.96], [-0.78, 2.61, 15.05], [2.49, 6.72, 15.17], [1.82, 9.12, 15.19], [5.65, 4.64, 15.26], [8.37, 1.02, 16.74], [2.38, 3.73, 16.81], [-0.9, 5.52, 16.82], [1.04, 0.95, 16.9], [-1.82, 7.83, 16.97], [4.72, 3.21, 16.97], [0.55, 8.24, 17.03], [5.5, 7.94, 17.11], [5.99, 1.17, 17.12], [1.45, 5.92, 17.2], [5.76, 4.56, 18.67], [1.45, 2.45, 18.74], [8.77, 2.27, 18.76], [2.72, 7.07, 18.88], [4.91, 0.0, 18.97], [-1.64, 4.63, 18.97], [3.82, 2.18, 19.06], [-2.23, 6.98, 19.18], [5.09, 6.81, 19.2], [0.78, 4.7, 19.27], [5.09, 3.36, 20.77], [0.55, 8.07, 20.77], [1.03, 1.35, 20.85], [6.01, 1.04, 20.85], [8.35, 1.43, 20.99], [1.83, 6.03, 20.96], [5.52, 8.32, 20.99], [7.46, 3.76, 21.16], [4.16, 5.53, 21.05], [-1.82, 8.24, 21.13], [0.99, 4.58, 22.71], [4.79, 0.12, 22.69], [3.99, 2.51, 22.75], [7.42, 6.62, 22.8], [1.62, 2.3, 22.96], [4.97, 6.88, 22.97], [2.53, 7.24, 23.04], [9.04, 2.15, 23.23], [-1.38, 4.52, 23.3], [2.43, 0.03, 23.22], [1.91, 5.73, 24.72], [5.87, 8.47, 24.44], [5.99, 1.13, 24.38], [4.28, 5.17, 24.36], [4.67, 3.07, 24.98], [-1.68, 7.86, 24.77], [7.23, 3.59, 25.34], [2.13, 3.28, 25.3], [-0.34, 6.06, 24.76], [8.07, 1.1, 25.1], [-0.95, 4.01, 41.18], [5.58, 2.34, 40.58], [3.91, 6.37, 40.26], [6.52, 4.61, 39.46], [4.06, 3.9, 38.84], [6.69, 2.12, 38.09], [5.09, 6.18, 37.87], [7.64, 4.41, 36.88], [5.23, 3.68, 36.57], [3.78, 6.53, 35.66], [6.26, 5.83, 35.33], [3.96, 4.03, 34.38], [6.43, 3.46, 34.16], [4.95, 6.29, 33.21], [7.43, 5.59, 32.88], [5.16, 3.8, 31.97], [7.63, 3.1, 31.64], [6.14, 5.92, 30.69], [3.73, 5.35, 30.46], [6.27, 3.57, 29.6], [3.83, 2.85, 29.09], [7.4, 5.74, 28.35], [5.01, 4.95, 27.95], [6.95, 3.57, 27.01], [3.96, 4.01, 41.18], [0.68, 2.34, 40.58], [-1.0, 6.37, 40.26], [1.61, 4.61, 39.46], [-0.84, 3.9, 38.84], [1.78, 2.12, 38.09], [0.19, 6.18, 37.87], [2.73, 4.41, 36.88], [0.32, 3.68, 36.57], [-1.13, 6.53, 35.66], [1.35, 5.83, 35.33], [-0.95, 4.03, 34.38], [1.52, 3.46, 34.16], [0.04, 6.29, 33.21], [2.52, 5.59, 32.88], [0.25, 3.8, 31.97], [2.73, 3.09, 31.63], [1.24, 5.93, 30.65], [-1.17, 5.38, 30.49], [1.38, 3.56, 29.59], [8.74, 2.91, 29.11], [2.51, 5.68, 28.29], [0.09, 5.01, 27.98], [1.75, 3.34, 26.96], [4.78, 8.64, 41.18], [1.49, 6.96, 40.58], [3.09, 1.74, 40.26], [2.43, 9.24, 39.46], [-0.03, 8.53, 38.84], [2.6, 6.75, 38.09], [4.28, 1.55, 37.87], [3.55, 9.03, 36.88], [1.14, 8.31, 36.57], [2.96, 1.9, 35.66], [5.44, 1.2, 35.33], [-0.13, 8.65, 34.38], [2.34, 8.09, 34.16], [4.13, 1.66, 33.21], [6.61, 0.96, 32.88], [1.08, 8.43, 31.95], [3.58, 7.71, 31.65], [5.28, 1.32, 30.66], [2.88, 0.74, 30.43], [2.28, 8.2, 29.66], [-0.18, 7.48, 29.07], [6.41, 1.2, 28.28], [3.94, 0.52, 27.81], [2.35, 8.1, 27.31], [-0.13, 8.64, 41.18], [6.4, 6.96, 40.58], [8.0, 1.74, 40.26], [-2.48, 9.24, 39.46], [4.88, 8.53, 38.84], [-2.31, 6.75, 38.09], [9.18, 1.55, 37.87], [-1.36, 9.03, 36.88], [6.05, 8.31, 36.57], [7.87, 1.9, 35.66], [0.53, 1.2, 35.33], [4.77, 8.65, 34.38], [-2.57, 8.09, 34.16], [9.04, 1.66, 33.21], [1.7, 0.96, 32.88], [5.98, 8.44, 31.97], [-1.32, 7.72, 31.71], [0.38, 1.33, 30.68], [7.77, 0.77, 30.48], [-2.61, 8.21, 29.76], [4.73, 7.46, 29.09], [1.54, 1.12, 28.27], [8.82, 0.57, 28.14], [-2.86, 8.08, 27.49]], "relaxed_positions_A": [[0.89, 4.56, 6.82], [4.71, 0.27, 6.87], [4.1, 2.51, 6.89], [7.11, 6.4, 7.02], [1.66, 2.4, 7.11], [4.95, 6.99, 7.08], [2.65, 7.5, 7.1], [-0.66, 2.12, 7.36], [-1.37, 4.48, 7.27], [2.57, 0.05, 7.43], [1.82, 5.77, 8.6], [5.63, 8.33, 8.76], [5.63, 0.94, 8.85], [4.32, 5.66, 8.8], [4.75, 3.27, 8.98], [-1.8, 7.83, 8.89], [7.13, 3.61, 9.08], [2.26, 3.37, 9.13], [-0.55, 5.78, 9.08], [8.03, 1.32, 9.19], [-0.79, 9.17, 10.68], [4.72, 7.08, 10.77], [2.24, 6.9, 10.74], [-0.53, 2.46, 10.9], [-1.62, 4.64, 10.98], [4.9, 0.01, 10.98], [7.09, 6.81, 11.03], [4.31, 2.36, 11.19], [1.83, 2.19, 11.19], [7.34, 0.05, 11.27], [-1.45, 7.97, 12.73], [7.1, 3.46, 12.8], [4.31, 5.95, 12.82], [-0.55, 5.64, 12.89], [1.82, 6.05, 12.96], [8.37, 1.42, 12.96], [2.23, 3.67, 13.03], [0.9, 8.36, 13.1], [0.9, 0.9, 13.12], [4.72, 3.6, 13.19], [4.17, 9.25, 14.66], [7.99, 4.76, 14.73], [-2.49, 7.17, 14.75], [4.06, 2.02, 14.87], [4.91, 6.94, 14.96], [1.64, 2.31, 14.96], [-0.78, 2.61, 15.05], [2.49, 6.72, 15.17], [1.82, 9.12, 15.19], [5.65, 4.64, 15.26], [8.37, 1.02, 16.74], [2.38, 3.73, 16.81], [-0.9, 5.52, 16.82], [1.04, 0.95, 16.9], [-1.82, 7.83, 16.97], [4.72, 3.21, 16.97], [0.55, 8.24, 17.03], [5.5, 7.94, 17.11], [5.99, 1.17, 17.12], [1.45, 5.92, 17.2], [5.76, 4.56, 18.67], [1.45, 2.45, 18.74], [8.77, 2.27, 18.76], [2.72, 7.07, 18.88], [4.91, 0.0, 18.97], [-1.64, 4.63, 18.97], [3.82, 2.18, 19.06], [-2.23, 6.98, 19.18], [5.09, 6.81, 19.2], [0.78, 4.7, 19.27], [5.1, 3.36, 20.77], [0.55, 8.07, 20.79], [1.03, 1.35, 20.87], [6.01, 1.03, 20.86], [8.36, 1.44, 21.01], [1.84, 6.03, 20.96], [5.53, 8.32, 21.0], [7.47, 3.75, 21.18], [4.16, 5.52, 21.05], [-1.82, 8.23, 21.15], [1.0, 4.58, 22.74], [4.78, 0.12, 22.7], [4.0, 2.5, 22.77], [7.42, 6.62, 22.84], [1.63, 2.29, 22.97], [4.96, 6.88, 22.97], [2.55, 7.25, 23.05], [9.05, 2.16, 23.28], [-1.37, 4.51, 23.34], [2.43, 0.02, 23.27], [1.93, 5.73, 24.72], [5.86, 8.47, 24.46], [5.98, 1.12, 24.42], [4.28, 5.15, 24.37], [4.68, 3.06, 24.99], [-1.7, 7.83, 24.79], [7.22, 3.59, 25.43], [2.1, 3.28, 25.36], [-0.35, 6.04, 24.81], [8.07, 1.09, 25.13], [-0.97, 4.01, 41.26], [5.56, 2.34, 40.66], [3.88, 6.38, 40.35], [6.5, 4.62, 39.54], [4.04, 3.91, 38.93], [6.66, 2.13, 38.18], [5.07, 6.18, 37.95], [7.61, 4.41, 36.96], [5.21, 3.69, 36.65], [3.76, 6.53, 35.74], [6.23, 5.84, 35.41], [3.93, 4.03, 34.47], [6.41, 3.47, 34.24], [4.93, 6.3, 33.29], [7.41, 5.6, 32.97], [5.13, 3.83, 32.04], [7.6, 3.14, 31.71], [6.13, 5.95, 30.76], [3.74, 5.36, 30.51], [6.28, 3.58, 29.65], [3.85, 2.88, 29.14], [7.39, 5.75, 28.41], [4.99, 4.99, 28.0], [6.96, 3.57, 27.09], [3.94, 4.01, 41.26], [0.65, 2.34, 40.66], [-1.02, 6.38, 40.35], [1.59, 4.62, 39.54], [-0.87, 3.91, 38.93], [1.76, 2.13, 38.18], [0.16, 6.18, 37.95], [2.7, 4.41, 36.96], [0.3, 3.69, 36.65], [-1.15, 6.53, 35.74], [1.33, 5.84, 35.41], [-0.97, 4.03, 34.47], [1.5, 3.47, 34.24], [0.02, 6.3, 33.29], [2.5, 5.6, 32.97], [0.23, 3.83, 32.03], [2.69, 3.12, 31.7], [1.24, 5.95, 30.73], [-1.16, 5.39, 30.54], [1.4, 3.56, 29.62], [8.76, 2.95, 29.18], [2.5, 5.69, 28.35], [0.07, 5.02, 28.0], [1.71, 3.3, 27.0], [4.76, 8.64, 41.26], [1.47, 6.97, 40.66], [3.07, 1.75, 40.35], [2.41, 9.24, 39.54], [-0.05, 8.53, 38.93], [2.57, 6.75, 38.18], [4.25, 1.55, 37.95], [3.52, 9.04, 36.96], [1.12, 8.31, 36.65], [2.94, 1.9, 35.74], [5.42, 1.21, 35.41], [-0.16, 8.66, 34.47], [2.32, 8.1, 34.24], [4.11, 1.67, 33.29], [6.59, 0.97, 32.97], [1.07, 8.45, 32.02], [3.56, 7.73, 31.72], [5.28, 1.34, 30.74], [2.91, 0.74, 30.5], [2.27, 8.21, 29.72], [-0.16, 7.51, 29.12], [6.43, 1.21, 28.35], [3.97, 0.53, 27.88], [2.37, 8.08, 27.38], [-0.15, 8.64, 41.26], [6.38, 6.97, 40.66], [7.98, 1.75, 40.35], [-2.5, 9.24, 39.54], [4.86, 8.53, 38.93], [-2.34, 6.75, 38.18], [9.16, 1.55, 37.95], [-1.39, 9.04, 36.96], [6.03, 8.31, 36.65], [7.85, 1.9, 35.74], [0.51, 1.21, 35.41], [4.75, 8.66, 34.47], [-2.59, 8.1, 34.24], [9.02, 1.67, 33.29], [1.68, 0.97, 32.97], [5.97, 8.46, 32.03], [-1.34, 7.74, 31.79], [0.37, 1.34, 30.74], [7.79, 0.77, 30.54], [-2.59, 8.2, 29.82], [4.74, 7.51, 29.15], [1.56, 1.13, 28.35], [8.85, 0.58, 28.21], [-2.85, 8.09, 27.55]], "largest_force_eV_per_A": 0.031}, "notes_on_the_results": {"warnings": ["The joined cell has rearranged, moving an atom of Si in TiSi₂ by 1.5 Å, and another search could end elsewhere.", "Alone, the slab of TiSi₂ has rearranged, moving an atom of Si by 1.3 Å, much as in the joined cell. Its bare levels are that slab's, and the work is measured against it."]}, "run_times": ["structure search with the learned potential PET-MAD and D3 (196 atoms): 376 s on 16 vCPUs (Intel Xeon).", "r²SCAN+rVV10 potentials and edges of a bulk crystal in our DFT code (40 atoms): 14 s on 16 vCPUs (AMD EPYC).", "HSE06 band edges of a bulk crystal in our DFT code (40 atoms): 18 s on 60 vCPUs (AMD EPYC).", "r²SCAN+rVV10 relaxation of a slab in our DFT code, 5 runs (96 to 196 atoms): 73 to 710 s each on 16 vCPUs (AMD EPYC, Intel Xeon).", "r²SCAN+rVV10 single point of a slab in our DFT code, 2 runs (196 atoms): 179 to 217 s each on 60 vCPUs (AMD EPYC, Intel Xeon).", "r²SCAN+rVV10 single point of a slab in our DFT code, 3 runs (96 to 100 atoms): 41 to 191 s each on 16 vCPUs (AMD EPYC)."]}